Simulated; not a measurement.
{"material": "amorphous Si₄₂La₃₅Al₂₃ oxynitride with 14% N", "family": "silicate, aluminate and oxynitride glasses", "design": {"Al": 23, "Mg": 0, "Sr": 0, "La": 35, "Y": 0, "Sc": 0, "Ta": 0, "Ti": 0, "nitrogen": 14}, "nominal_atomic_percent": {"Si": 16.16, "La": 13.47, "Al": 8.85, "O": 52.9, "N": 8.61}, "method": "One small cell of this glass, which a learned potential quenched from the melt. r²SCAN in the DFT code relaxed the atoms without spin, in a cell whose volume the potential had set, and HSE06 was run on the result. A gap lies between a cell's highest filled and lowest empty levels at Γ, so tail and defect states count. The formation energy is from the elements' crystals and O₂ and N₂ molecules, with no correction. The quench is many orders of magnitude faster than any real melt's, and the glass has no hydrogen or pores, so a deposited film may be denser or lighter. This composition may crystallise, unmix or lose nitrogen when it is really melted.", "check_against_measurements": "None of these values has been checked against measurements.", "atoms_in_the_cell": {"Al": 7, "La": 12, "N": 7, "O": 44, "Si": 13}, "shows_crystalline_order": false, "formation_energy_ev_per_atom": -2.999, "r2scan_gap_ev": 3.542, "hse06_gap_ev": 4.443, "relaxation": {"converged": true, "steps": 9, "energy_change_ev": -0.114, "largest_force_left_ev_per_angstrom": 0.039}, "structure_from_the_learned_potential": {"cubic_cell_side_angstrom": 10.569, "positions_angstrom": {"Al": [[4.561, 4.588, 3.829], [6.395, 9.723, 0.565], [9.427, 7.553, 9.998], [2.126, 2.873, 4.171], [5.255, 1.681, 4.959], [2.618, 6.217, 8.032], [9.366, 5.281, 0.791]], "La": [[9.98, 0.713, 1.308], [4.131, 8.415, 5.79], [3.318, 1.322, 9.869], [5.405, 3.697, 7.649], [3.386, 9.224, 2.052], [1.533, 6.271, 4.355], [8.907, 8.498, 5.915], [8.931, 1.409, 5.855], [6.434, 6.791, 2.321], [9.529, 5.224, 7.234], [6.069, 7.361, 8.888], [6.262, 2.514, 1.521]], "N": [[8.542, 2.304, 2.246], [2.709, 4.378, 3.14], [2.083, 7.384, 9.407], [9.542, 0.09, 7.905], [7.122, 5.111, 6.147], [6.7, 2.431, 5.756], [4.942, 6.267, 4.576]], "O": [[8.129, 1.437, 9.831], [2.312, 8.986, 4.304], [1.598, 3.789, 5.65], [6.635, 3.599, 9.752], [1.097, 10.328, 2.538], [3.655, 2.838, 0.975], [8.241, 6.677, 0.53], [10.529, 8.942, 10.162], [0.623, 1.299, 9.914], [5.543, 8.177, 0.587], [1.379, 4.808, 7.984], [8.818, 7.157, 8.387], [3.158, 2.923, 7.852], [5.218, 0.432, 0.628], [7.633, 9.503, 9.825], [7.69, 10.144, 4.663], [5.462, 8.95, 3.477], [7.424, 9.91, 2.008], [10.223, 6.642, 5.592], [4.872, 9.293, 8.106], [4.866, 0.293, 6.023], [5.754, 0.954, 3.416], [4.834, 4.955, 1.844], [9.672, 4.865, 2.437], [0.41, 2.685, 3.397], [8.876, 3.663, 4.665], [7.112, 0.047, 7.518], [8.505, 3.134, 7.835], [2.466, 5.098, 0.375], [7.577, 7.104, 4.314], [2.263, 1.101, 4.469], [4.131, 3.018, 4.722], [10.537, 10.203, 5.022], [2.49, 9.78, 0.051], [0.09, 6.298, 0.13], [6.404, 7.684, 6.509], [0.722, 2.079, 7.41], [4.379, 5.875, 8.246], [5.176, 1.408, 8.452], [2.489, 6.907, 6.416], [1.572, 10.081, 8.285], [6.413, 4.126, 3.599], [2.073, 7.314, 1.709], [9.203, 3.973, 10.224]], "Si": [[7.222, 3.837, 5.012], [1.346, 10.357, 4.166], [8.139, 3.072, 9.406], [5.463, 0.128, 7.542], [8.149, 0.113, 8.797], [6.461, 6.472, 5.373], [9.527, 3.364, 3.1], [1.727, 6.553, 0.314], [1.527, 8.993, 9.571], [0.434, 0.75, 8.394], [1.764, 3.381, 7.22], [3.309, 4.326, 1.555], [6.625, 10.114, 3.45]]}}, "structure_relaxed_by_dft": {"cubic_cell_side_angstrom": 10.569, "positions_angstrom": {"Al": [[4.546, 4.608, 3.822], [6.37, 9.733, 0.566], [9.454, 7.521, 9.989], [2.116, 2.873, 4.156], [5.227, 1.676, 4.957], [2.652, 6.207, 8.007], [9.403, 5.265, 0.794]], "La": [[9.945, 0.717, 1.347], [4.137, 8.44, 5.773], [3.297, 1.344, 9.87], [5.483, 3.684, 7.651], [3.365, 9.244, 2.027], [1.536, 6.301, 4.36], [8.908, 8.458, 5.922], [8.871, 1.376, 5.857], [6.441, 6.778, 2.352], [9.568, 5.171, 7.276], [6.07, 7.357, 8.892], [6.213, 2.528, 1.571]], "N": [[8.52, 2.349, 2.209], [2.669, 4.428, 3.139], [2.102, 7.387, 9.374], [9.538, 0.118, 7.936], [7.118, 5.119, 6.167], [6.68, 2.442, 5.734], [4.951, 6.271, 4.577]], "O": [[8.101, 1.445, 9.871], [2.312, 8.978, 4.3], [1.599, 3.773, 5.647], [6.648, 3.63, 9.827], [1.101, 10.335, 2.534], [3.623, 2.827, 1.02], [8.272, 6.662, 0.525], [10.537, 8.918, 10.147], [0.643, 1.318, 9.931], [5.556, 8.169, 0.583], [1.419, 4.803, 7.963], [8.843, 7.141, 8.37], [3.203, 2.908, 7.817], [5.164, 0.416, 0.66], [7.595, 9.517, 9.818], [7.673, 10.136, 4.654], [5.459, 8.945, 3.462], [7.411, 9.949, 1.999], [10.196, 6.612, 5.611], [4.876, 9.3, 8.106], [4.862, 0.303, 6.044], [5.733, 0.945, 3.424], [4.827, 4.937, 1.864], [9.685, 4.869, 2.452], [0.391, 2.653, 3.374], [8.88, 3.641, 4.677], [7.119, 0.056, 7.509], [8.416, 3.113, 7.858], [2.513, 5.098, 0.334], [7.584, 7.096, 4.317], [2.244, 1.094, 4.478], [4.124, 3.015, 4.658], [10.524, 10.171, 5.002], [2.489, 9.79, 0.017], [0.127, 6.272, 0.112], [6.405, 7.698, 6.507], [0.735, 2.086, 7.42], [4.406, 5.866, 8.237], [5.202, 1.397, 8.49], [2.515, 6.912, 6.401], [1.547, 10.085, 8.267], [6.437, 4.163, 3.603], [2.102, 7.295, 1.682], [9.23, 3.999, 10.178]], "Si": [[7.232, 3.856, 5.016], [1.339, 10.347, 4.163], [8.129, 3.075, 9.444], [5.466, 0.136, 7.551], [8.133, 0.136, 8.814], [6.461, 6.478, 5.384], [9.521, 3.363, 3.1], [1.765, 6.546, 0.28], [1.524, 8.995, 9.547], [0.434, 0.772, 8.42], [1.802, 3.373, 7.21], [3.294, 4.332, 1.561], [6.61, 10.115, 3.443]]}}, "run_times": ["a learned potential's quench at 7 K/ps in LAMMPS, 4 melts to a run, 4 runs (398 to 400 atoms): 2,531 to 5,388 s each on 4 vCPUs (AMD EPYC, Intel Xeon).", "a learned potential's quench of 6 small cells in LAMMPS (78 atoms): 360 s on 4 vCPUs (AMD EPYC).", "r²SCAN relaxation, 6 runs (78 to 83 atoms): 32 to 133 s each on 16 vCPUs (AMD EPYC, Intel Xeon).", "r²SCAN single point, 6 runs (78 to 83 atoms): 7 to 19 s each on 16 vCPUs (AMD EPYC, Intel Xeon).", "HSE06 single point, 6 runs (78 to 83 atoms): 20 to 51 s each on 16 vCPUs (AMD EPYC, Intel Xeon)."]}